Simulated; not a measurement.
{"material": "Fm-3m SrO(100) on P6₃mc AlN(11-20)", "family": "junctions of semiconductors and insulators", "design": {"substrate": "AlN", "film": "SrO", "fit": 1}, "method": "One abrupt interface between two stoichiometric slabs in vacuum, at 0 K, with the film strained to the substrate. The bulk runs that line the slabs up are on that build too, but HSE06's edges are from an earlier one, and keep the places that they have there against the middle of r²SCAN+rVV10's gap. Indices are on the axes of each space group's standard setting. Each crystal was relaxed beforehand in r²SCAN+rVV10 in VASP. The learned potential PET-MAD ranked its faces and endings, and with D3 chose the arrangement, and but for magnetic metals and some other magnets set the film's thinning and inner displacements and each slab's far face, which DFT holds as they are. On earlier builds of our DFT code (PAW, 480 eV, dipole correction), r²SCAN+rVV10 first relaxed up to 6 Å on each side of the interface, and the same atoms of each slab alone, for up to three pairs of endings. The values are those of the pair with the highest work of separation less the cost of its two cuts, which is the potential's less what the bare slabs gain in DFT. Band edges are those of the unstrained bulk crystals in HSE06, plus any spin–orbit shift, lined up by the atoms' potentials in each slab's middle, and followed to the interface along any field there. The spin–orbit shifts of SrO are from r²SCAN in VASP.", "check_against_measurements": {"summary": "The valence offsets were compared with published measurements on 103 pairs, whatever face was measured, and the conduction offsets on 40, many of them derived from measured gaps. They were 0.91 and 0.93 eV off (root mean square). Half of the valence offsets were within 0.38 eV, but 19 missed by over 1 eV, and the worst by 3.9 eV. Sorted afterwards, those with a face that is said to be made neutral by a partly filled plane, or with a warning of a field, did no better than predicting no change, and those with a gap of over 6 eV were about 1.2 eV off. The work and the dipole are unchecked. About a fifth of the library was added after this comparison: most of its magnets, ordered alloys and semimetals, every crystal of over 24 atoms, and those with Pr, Nd or a noble gas.", "properties": {"valence offset": {"bar": "missed, with a mean error in a change of 0.92 eV, against a bar of 0.35 and 1.76 for predicting no change", "least_change_taken_as_resolved": "0.95 eV"}, "conduction offset": {"bar": "missed, with a mean error in a change of 0.70 eV, against a bar of 0.35 and 1.42 for predicting no change", "least_change_taken_as_resolved": "0.95 eV"}}}, "known_limit": "Our DFT code often warns that a k-mesh, which is shifted off Γ, lacks the crystal's symmetry. For 107 bulk crystals with that warning, the HSE06 gaps were within 0.1 eV of VASP's. Its effect on the slabs is untested.", "warnings": ["Nothing tests how far the two crystals would react in time, or whether this interface could be grown. Other faces, endings or oxygen contents can give very different values."], "caution": "Some of these results are doubtful; see the notes after them.", "substrate": {"formula": "AlN", "space_group": "P6_3mc", "lattice_lengths_A": [3.102, 3.102, 4.972], "face": "(11-20)", "cells_in_the_ending": 1, "outer_planes_before_relaxing": "Al₂N₂, Al₂N₂ at 1.6 Å", "on_the_relaxed_bare_face": "each element's outermost atom lies at a depth of 0.0 Å for N and 0.2 Å for Al", "hse06_gap_eV": 5.64, "r2scan_rvv10_gap_without_spin_orbit_coupling_eV": 4.91, "spin_orbit_coupling_included": false, "bare_ionisation_energy_eV": 6.82, "bare_electron_affinity_eV": 1.18}, "film": {"formula": "SrO", "space_group": "Fm-3m", "lattice_lengths_A": [5.149, 5.149, 5.149], "face": "(100)", "cells_in_the_ending": 1, "outer_planes_before_relaxing": "SrO, SrO at 2.6 Å", "on_the_relaxed_bare_face": "each element's outermost atom lies at a depth of 0.0 Å for Sr and 0.1 Å for O", "note": "The lattice lengths are the unstrained crystal's, and the bare levels the strained film's.", "hse06_gap_eV": 4.77, "r2scan_rvv10_gap_without_spin_orbit_coupling_eV": 3.75, "spin_orbit_coupling_included": true, "bare_ionisation_energy_eV": 4.78, "bare_electron_affinity_eV": 0.01}, "fit": "2 cells of SrO(100) on 1 of AlN(11-20), with [010] along [0001], in 26.7 Å² and 76 atoms; the film is strained by +4.3% and −3.4% in the plane and +0.1% along its normal", "values": {"valence_offset_eV": -2.3, "conduction_offset_eV": -3.17, "work_of_separation_J_per_m2": 2.34, "shortest_distance_across_A": 1.99, "interface_dipole_eV": -4.33, "alignment": "staggered (type II), with the lower conduction edge in SrO and the higher valence edge in AlN"}, "standard_errors": {}, "definitions": {"valence_offset_eV": "The film's valence edge less the substrate's.", "conduction_offset_eV": "The film's conduction edge less the substrate's.", "work_of_separation_J_per_m2": "The energy to part the interface into two relaxed slabs, with the film still strained.", "shortest_distance_across_A": "The shortest distance between an atom of the substrate and one of the film.", "interface_dipole_eV": "How far joining raises the film's levels against the substrate's, from where a common vacuum level puts them."}, "search": ["the learned potential PET-MAD, with D3's dispersion, relaxed 32 placings, and has a work of separation of 2.50 J/m² for this one", "AlN ends, before relaxing and in one cell of its face, in Al₂N₂, Al₂N₂ at 1.6 Å", "SrO ends, before relaxing and in one cell of its face, in SrO, SrO at 2.6 Å"], "other_endings": [], "bonding": "shortest distance across 1.99 Å (O–Al, the film's atom first); contacts within 1.17 times their covalent radii and 0.7 Å of both atoms' shortest: O–Al 7.5 per nm² at 1.99 Å, Sr–N 7.5 per nm² at 2.32 Å", "structure": {"cell_A": [[4.972, 0.0, 0.0], [0.0, 5.372, 0.0], [0.0, 0.0, 48.0]], "symbols": "Al Al N N Al Al N N Al Al N N Al Al N N Al Al N N Al Al N N Al Al N N Al Al N N Al Al N N Al Al N N Al Al N N Al Al N N Sr O Sr O Sr O Sr O Sr O Sr O Sr O Sr O Sr O Sr O Sr O Sr O Sr O Sr O", "substrate_atoms": 48, "positions_from_the_learned_potential_A": [[4.87, 0.73, 6.92], [2.38, 4.64, 6.91], [3.11, 0.9, 6.74], [0.62, 4.48, 6.75], [0.0, 3.57, 8.23], [2.49, 1.8, 8.23], [3.08, 3.58, 8.26], [0.59, 1.79, 8.27], [4.96, 0.89, 9.84], [2.48, 4.48, 9.84], [3.06, 0.91, 9.82], [0.58, 4.47, 9.82], [4.96, 3.58, 11.38], [2.48, 1.79, 11.38], [3.07, 3.58, 11.37], [0.58, 1.79, 11.37], [4.96, 0.9, 12.92], [2.48, 4.48, 12.92], [3.07, 0.9, 12.92], [0.58, 4.48, 12.92], [4.96, 3.58, 14.47], [2.48, 1.79, 14.47], [3.07, 3.58, 14.47], [0.58, 1.79, 14.47], [4.96, 0.9, 16.02], [2.48, 4.48, 16.02], [3.07, 0.9, 16.02], [0.58, 4.48, 16.02], [4.96, 3.58, 17.57], [2.48, 1.79, 17.57], [3.07, 3.58, 17.57], [0.58, 1.79, 17.57], [4.96, 0.9, 19.12], [2.48, 4.48, 19.12], [3.07, 0.89, 19.12], [0.58, 4.48, 19.12], [4.97, 3.58, 20.68], [2.48, 1.79, 20.68], [3.07, 3.58, 20.65], [0.58, 1.79, 20.65], [4.97, 0.91, 22.21], [2.48, 4.46, 22.21], [3.08, 0.87, 22.24], [0.59, 4.5, 22.24], [4.94, 3.56, 23.75], [2.46, 1.82, 23.75], [3.11, 3.53, 23.65], [0.62, 1.84, 23.65], [0.2, 1.35, 41.26], [0.2, 4.02, 41.18], [0.2, 4.04, 38.71], [0.2, 1.34, 38.71], [0.21, 1.35, 36.13], [0.21, 4.03, 36.13], [0.21, 4.03, 33.55], [0.21, 1.35, 33.55], [0.21, 1.35, 30.97], [0.21, 4.03, 30.97], [0.2, 4.01, 28.43], [0.21, 1.35, 28.42], [0.15, 1.22, 25.85], [0.2, 4.04, 25.62], [2.69, 4.03, 41.26], [2.69, 1.33, 41.18], [2.69, 1.35, 38.71], [2.69, 4.03, 38.71], [2.69, 4.03, 36.13], [2.69, 1.35, 36.13], [2.69, 1.35, 33.55], [2.69, 4.03, 33.55], [2.69, 4.03, 30.97], [2.69, 1.35, 30.97], [2.69, 1.37, 28.42], [2.7, 4.01, 28.42], [2.64, 4.15, 25.85], [2.68, 1.33, 25.62]], "relaxed_positions_A": [[4.87, 0.73, 6.92], [2.38, 4.64, 6.91], [3.11, 0.9, 6.74], [0.62, 4.48, 6.75], [0.0, 3.57, 8.23], [2.49, 1.8, 8.23], [3.08, 3.58, 8.26], [0.59, 1.79, 8.27], [4.96, 0.89, 9.84], [2.48, 4.48, 9.84], [3.06, 0.91, 9.82], [0.58, 4.47, 9.82], [4.96, 3.58, 11.38], [2.48, 1.79, 11.38], [3.07, 3.58, 11.37], [0.58, 1.79, 11.37], [4.96, 0.9, 12.92], [2.48, 4.48, 12.92], [3.07, 0.9, 12.92], [0.58, 4.48, 12.92], [4.96, 3.58, 14.47], [2.48, 1.79, 14.47], [3.07, 3.58, 14.47], [0.58, 1.79, 14.47], [4.96, 0.9, 16.02], [2.48, 4.48, 16.02], [3.07, 0.9, 16.02], [0.58, 4.48, 16.02], [4.96, 3.58, 17.57], [2.48, 1.79, 17.57], [3.07, 3.58, 17.57], [0.58, 1.79, 17.57], [4.96, 0.9, 19.12], [2.48, 4.48, 19.12], [3.06, 0.89, 19.13], [0.58, 4.48, 19.13], [4.96, 3.58, 20.69], [2.48, 1.79, 20.69], [3.07, 3.58, 20.66], [0.58, 1.79, 20.66], [4.97, 0.91, 22.22], [2.48, 4.46, 22.22], [3.08, 0.87, 22.26], [0.59, 4.5, 22.26], [4.93, 3.55, 23.76], [2.45, 1.82, 23.76], [3.1, 3.53, 23.68], [0.62, 1.84, 23.68], [0.19, 1.34, 41.27], [0.19, 4.02, 41.19], [0.19, 4.03, 38.72], [0.19, 1.34, 38.72], [0.19, 1.34, 36.14], [0.19, 4.03, 36.14], [0.19, 4.03, 33.56], [0.19, 1.34, 33.56], [0.19, 1.34, 30.98], [0.19, 4.03, 30.98], [0.19, 4.0, 28.41], [0.2, 1.36, 28.46], [0.14, 1.22, 25.86], [0.19, 4.04, 25.67], [2.68, 4.03, 41.27], [2.68, 1.33, 41.19], [2.68, 1.35, 38.72], [2.68, 4.02, 38.72], [2.68, 4.03, 36.14], [2.68, 1.34, 36.14], [2.68, 1.34, 33.56], [2.68, 4.03, 33.56], [2.68, 4.03, 30.98], [2.68, 1.34, 30.98], [2.67, 1.37, 28.41], [2.68, 4.01, 28.46], [2.62, 4.15, 25.86], [2.67, 1.33, 25.67]], "largest_force_eV_per_A": 0.012}, "notes_on_the_results": {"warnings": [""]}, "run_times": ["structure search with the learned potential PET-MAD and D3 (76 atoms): 147 s on 16 vCPUs (AMD EPYC).", "r²SCAN+rVV10 potentials and edges of a bulk crystal in our DFT code, 2 runs (2 to 4 atoms): 4 to 6 s each on 16 vCPUs (AMD EPYC, Intel Xeon).", "HSE06 band edges of a bulk crystal in our DFT code, 2 runs (2 to 4 atoms): 6 to 8 s each on 16 vCPUs (Intel Xeon).", "r²SCAN+rVV10 relaxation of a slab in our DFT code, 2 runs (76 atoms): 394 to 422 s each on 16 vCPUs (AMD EPYC).", "r²SCAN+rVV10 single point of a slab in our DFT code, 3 runs (28 to 76 atoms): 9 to 39 s each on 16 vCPUs (AMD EPYC).", "r²SCAN+rVV10 relaxation of a slab in our DFT code, 2 runs (28 to 48 atoms): 21 to 63 s each on 16 vCPUs (AMD EPYC).", "r²SCAN+rVV10 single point of a slab in our DFT code, 4 runs (28 to 76 atoms): 17 to 171 s each on 8 vCPUs (AMD EPYC, Intel Xeon).", "potentials and band edges of a bulk crystal in our DFT code, in r²SCAN+rVV10, 2 runs (2 to 4 atoms): 6 to 7 s each on 16 vCPUs (Intel Xeon).", "r²SCAN+rVV10 relaxation of a slab in our DFT code (76 atoms): 165 s on 16 vCPUs (Intel Xeon).", "HSE06 band edges of AlN, at listed points and over the zone, in our DFT code (4 atoms): 10 s on 16 vCPUs (AMD EPYC).", "HSE06 band edges of SrO, at listed points and over the zone, in our DFT code (2 atoms): 7 s on 16 vCPUs (Intel Xeon)."]}